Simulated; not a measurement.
{"material": "P2₁/m ZrS₃(001) on Fm-3m ZrO₂(110)", "family": "junctions of semiconductors and insulators", "design": {"substrate": "ZrO2 Fm-3m", "film": "ZrS3", "fit": 1}, "method": "One abrupt interface between two stoichiometric slabs in vacuum, at 0 K, with the film strained to the substrate. Indices are on the axes of each space group's standard setting. Each crystal was relaxed beforehand in r²SCAN+rVV10 in VASP. The learned potential PET-MAD ranked its faces and endings, and with D3 chose the arrangement, and but for magnetic metals and some other magnets set the film's thinning and inner displacements and each slab's far face, which DFT holds as they are. r²SCAN+rVV10 in our DFT code (PAW, 480 eV, dipole correction) relaxed up to 6 Å on each side of the interface, and the same atoms of each slab alone, for up to three pairs of endings. The values are those of the pair with the highest work of separation less the cost of its two cuts, which is the potential's less what the bare slabs gain in DFT. Band edges are those of the unstrained bulk crystals in HSE06, plus any spin–orbit shift from r²SCAN in VASP, lined up by the atoms' potentials in each slab's middle, and followed to the interface along any field there.", "check_against_measurements": {"summary": "The valence offsets were compared with published measurements on 103 pairs, whatever face was measured, and the conduction offsets on 40, many of them derived from measured gaps. They were 0.91 and 0.93 eV off (root mean square). Half of the valence offsets were within 0.38 eV, but 19 missed by over 1 eV, and the worst by 3.9 eV. Sorted afterwards, those with a face that is said to be made neutral by a partly filled plane, or with a warning of a field, did no better than predicting no change, and those with a gap of over 6 eV were about 1.2 eV off. The work and the dipole are unchecked. About a fifth of the library was added after this comparison: most of its magnets, ordered alloys and semimetals, every crystal of over 24 atoms, and those with Pr, Nd or a noble gas.", "properties": {"valence offset": {"bar": "missed, with a mean error in a change of 0.92 eV, against a bar of 0.35 and 1.76 for predicting no change", "least_change_taken_as_resolved": "0.95 eV"}, "conduction offset": {"bar": "missed, with a mean error in a change of 0.70 eV, against a bar of 0.35 and 1.42 for predicting no change", "least_change_taken_as_resolved": "0.95 eV"}}}, "known_limit": "Our DFT code often warns that a k-mesh, which is shifted off Γ, lacks the crystal's symmetry. For 107 bulk crystals with that warning, the HSE06 gaps were within 0.1 eV of VASP's. Its effect on the slabs is untested.", "warnings": ["Nothing tests how far the two crystals would react in time, or whether this interface could be grown. Other faces, endings or oxygen contents can give very different values."], "substrate": {"formula": "ZrO2", "space_group": "Fm-3m", "lattice_lengths_A": [5.081, 5.081, 5.081], "face": "(110)", "cells_in_the_ending": 1, "outer_planes_before_relaxing": "ZrO₂, ZrO₂ at 1.8 Å", "on_the_relaxed_bare_face": "each element's outermost atom lies at a depth of 0.0 Å for O and 0.3 Å for Zr", "hse06_gap_eV": 5.0, "r2scan_rvv10_gap_without_spin_orbit_coupling_eV": 3.89, "spin_orbit_coupling_included": true, "bare_ionisation_energy_eV": 6.52, "bare_electron_affinity_eV": 1.53}, "film": {"formula": "ZrS3", "space_group": "P2_1/m", "lattice_lengths_A": [5.143, 3.637, 9.022], "face": "(001)", "cells_in_the_ending": 1, "outer_planes_before_relaxing": "S₂, Zr at 1.6 Å, S at 2.5 Å", "on_the_relaxed_bare_face": "each element's outermost atom lies at a depth of 0.0 Å for S and 1.6 Å for Zr", "note": "The lattice lengths are the unstrained crystal's, and the bare levels the strained film's.", "hse06_gap_eV": 1.97, "r2scan_rvv10_gap_without_spin_orbit_coupling_eV": 1.43, "spin_orbit_coupling_included": true, "bare_ionisation_energy_eV": 6.57, "bare_electron_affinity_eV": 4.6}, "fit": "1 cell of ZrS₃(001) on 1 of ZrO₂(110), with [010] along [1-10], in 18.3 Å² and 57 atoms; the film is strained by −1.2% and −1.2% in the plane and +1.0% along its normal", "values": {"valence_offset_eV": -0.6, "conduction_offset_eV": -3.63, "work_of_separation_J_per_m2": 0.6, "shortest_distance_across_A": 2.93, "interface_dipole_eV": -0.56, "alignment": "staggered (type II), with the lower conduction edge in ZrS₃ and the higher valence edge in ZrO₂"}, "standard_errors": {}, "definitions": {"valence_offset_eV": "The film's valence edge less the substrate's.", "conduction_offset_eV": "The film's conduction edge less the substrate's.", "work_of_separation_J_per_m2": "The energy to part the interface into two relaxed slabs, with the film still strained.", "shortest_distance_across_A": "The shortest distance between an atom of the substrate and one of the film.", "interface_dipole_eV": "How far joining raises the film's levels against the substrate's, from where a common vacuum level puts them."}, "search": ["the learned potential PET-MAD, with D3's dispersion, relaxed 32 placings, and has a work of separation of 0.79 J/m² for this one", "ZrO₂ ends, before relaxing and in one cell of its face, in ZrO₂, ZrO₂ at 1.8 Å", "ZrS₃ ends, before relaxing and in one cell of its face, in S₂, Zr at 1.6 Å, S at 2.5 Å"], "other_endings": [], "bonding": "shortest distance across 2.93 Å (S–Zr, the film's atom first); contacts within 1.17 times their covalent radii and 0.7 Å of both atoms' shortest: S–Zr 5.5 per nm² at 2.93 Å", "structure": {"cell_A": [[3.593, 0.0, 0.0], [0.0, 5.081, 0.0], [0.0, 0.0, 60.48]], "symbols": "Zr O O Zr O O Zr O O Zr O O Zr O O Zr O O Zr O O Zr O O Zr O O Zr O O Zr O O S S Zr S S Zr S S S S Zr S S Zr S S S S Zr S S Zr S S", "substrate_atoms": 33, "positions_from_the_learned_potential_A": [[0.0, 5.08, 8.14], [1.8, 1.23, 7.87], [1.8, 3.86, 7.87], [1.8, 2.54, 9.53], [0.0, 3.8, 9.71], [0.0, 1.27, 9.71], [3.59, 0.0, 11.58], [1.8, 1.27, 11.5], [1.8, 3.82, 11.5], [1.8, 2.54, 13.29], [0.0, 3.81, 13.29], [0.0, 1.27, 13.29], [0.0, 0.0, 15.09], [1.8, 1.27, 15.09], [1.8, 3.81, 15.09], [1.8, 2.54, 16.89], [0.0, 3.81, 16.89], [0.0, 1.27, 16.89], [0.0, 0.0, 18.68], [1.8, 1.27, 18.68], [1.8, 3.81, 18.68], [1.8, 2.54, 20.48], [0.0, 3.81, 20.48], [0.0, 1.27, 20.48], [3.59, 5.05, 22.21], [1.79, 1.01, 22.22], [1.8, 3.56, 22.3], [1.8, 2.67, 24.3], [0.0, 4.01, 24.08], [3.59, 1.49, 24.09], [3.59, 0.15, 25.69], [1.79, 1.28, 25.93], [1.8, 3.91, 25.9], [1.79, 4.58, 52.6], [1.8, 2.52, 52.61], [3.59, 3.55, 51.02], [3.59, 1.01, 50.09], [1.8, 3.55, 49.14], [1.8, 1.01, 48.22], [3.59, 2.05, 46.64], [0.0, 5.06, 46.62], [1.79, 3.44, 43.56], [1.8, 1.37, 43.56], [3.59, 2.4, 41.98], [3.59, 4.94, 41.07], [1.8, 2.4, 40.1], [1.8, 4.94, 39.18], [3.59, 0.89, 37.61], [0.0, 3.91, 37.59], [1.79, 2.28, 34.53], [1.8, 0.22, 34.53], [3.59, 1.25, 32.95], [3.59, 3.79, 32.02], [1.8, 1.25, 31.06], [1.79, 3.79, 30.16], [3.59, 4.83, 28.55], [3.59, 2.76, 28.59]], "relaxed_positions_A": [[0.0, 5.08, 8.14], [1.8, 1.23, 7.87], [1.8, 3.86, 7.87], [1.8, 2.54, 9.53], [0.0, 3.8, 9.71], [0.0, 1.27, 9.71], [3.59, 0.0, 11.58], [1.8, 1.27, 11.5], [1.8, 3.82, 11.5], [1.8, 2.54, 13.29], [0.0, 3.81, 13.29], [0.0, 1.27, 13.29], [0.0, 0.0, 15.09], [1.8, 1.27, 15.09], [1.8, 3.81, 15.09], [1.8, 2.54, 16.89], [0.0, 3.81, 16.89], [0.0, 1.27, 16.89], [0.0, 0.0, 18.68], [1.8, 1.27, 18.68], [1.8, 3.81, 18.68], [1.8, 2.54, 20.48], [0.0, 3.81, 20.48], [0.0, 1.27, 20.48], [3.59, 5.05, 22.2], [1.8, 1.01, 22.24], [1.8, 3.55, 22.32], [1.8, 2.69, 24.31], [-0.0, 4.03, 24.1], [3.59, 1.51, 24.1], [3.59, 0.18, 25.68], [1.8, 1.32, 25.96], [1.8, 3.95, 25.92], [1.79, 4.57, 52.61], [1.8, 2.51, 52.62], [3.59, 3.54, 51.03], [3.59, 1.0, 50.1], [1.8, 3.53, 49.15], [1.8, 0.99, 48.23], [3.59, 2.03, 46.65], [0.0, 5.05, 46.64], [1.79, 3.42, 43.57], [1.8, 1.35, 43.57], [3.59, 2.38, 41.99], [3.59, 4.92, 41.08], [1.8, 2.38, 40.11], [1.8, 4.92, 39.19], [3.59, 0.88, 37.62], [0.0, 3.89, 37.6], [1.79, 2.27, 34.54], [1.8, 0.2, 34.54], [3.59, 1.23, 32.96], [3.59, 3.77, 32.05], [1.8, 1.23, 31.07], [1.8, 3.77, 30.16], [3.59, 4.8, 28.57], [3.59, 2.73, 28.61]], "largest_force_eV_per_A": 0.037}, "run_times": ["structure search with the learned potential PET-MAD and D3 (57 atoms): 153 s on 16 vCPUs (AMD EPYC).", "r²SCAN+rVV10 potentials and edges of a bulk crystal in our DFT code, 2 runs (3 to 8 atoms): 3 to 8 s each on 16 vCPUs (AMD EPYC).", "HSE06 band edges of a bulk crystal in our DFT code, 2 runs (3 to 8 atoms): 7 to 9 s each on 16 vCPUs (AMD EPYC, Intel Xeon).", "r²SCAN+rVV10 relaxation of a slab in our DFT code, 3 runs (24 to 57 atoms): 40 to 144 s each on 16 vCPUs (AMD EPYC).", "r²SCAN+rVV10 single point of a slab in our DFT code, 3 runs (24 to 57 atoms): 12 to 57 s each on 16 vCPUs (AMD EPYC)."]}